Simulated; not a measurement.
{"material": "P4/nmm LaOCl(001) on P-3m1 Ge₂As₂Te₅(0001)", "family": "junctions of semiconductors and insulators", "design": {"substrate": "Ge2As2Te5", "film": "LaOCl", "fit": 1}, "method": "One abrupt interface between two stoichiometric slabs in vacuum, at 0 K, with the film strained to the substrate. Indices are on the axes of each space group's standard setting. Each crystal was relaxed beforehand in r²SCAN+rVV10 in VASP. The learned potential PET-MAD ranked its faces and endings, and with D3 chose the arrangement, and but for magnetic metals and some other magnets set the film's thinning and inner displacements and each slab's far face, which DFT holds as they are. r²SCAN+rVV10 in our DFT code (PAW, 480 eV, dipole correction) relaxed up to 6 Å on each side of the interface, and the same atoms of each slab alone, for up to three pairs of endings. The values are those of the pair with the highest work of separation less the cost of its two cuts, which is the potential's less what the bare slabs gain in DFT. Band edges are those of the unstrained bulk crystals in HSE06, plus any spin–orbit shift from r²SCAN in VASP, lined up by the atoms' potentials in each slab's middle, and followed to the interface along any field there.", "check_against_measurements": {"summary": "The valence offsets were compared with published measurements on 103 pairs, whatever face was measured, and the conduction offsets on 40, many of them derived from measured gaps. They were 0.91 and 0.93 eV off (root mean square). Half of the valence offsets were within 0.38 eV, but 19 missed by over 1 eV, and the worst by 3.9 eV. Sorted afterwards, those with a face that is said to be made neutral by a partly filled plane, or with a warning of a field, did no better than predicting no change, and those with a gap of over 6 eV were about 1.2 eV off. The work and the dipole are unchecked. About a fifth of the library was added after this comparison: most of its magnets, ordered alloys and semimetals, every crystal of over 24 atoms, and those with Pr, Nd or a noble gas.", "properties": {"valence offset": {"bar": "missed, with a mean error in a change of 0.92 eV, against a bar of 0.35 and 1.76 for predicting no change", "least_change_taken_as_resolved": "0.95 eV"}, "conduction offset": {"bar": "missed, with a mean error in a change of 0.70 eV, against a bar of 0.35 and 1.42 for predicting no change", "least_change_taken_as_resolved": "0.95 eV"}}}, "warnings": ["Spin–orbit coupling may close or invert Ge₂As₂Te₅'s gap, which these edges don't allow for, so they may be out by a few tenths of an eV.", "Nothing tests how far the two crystals would react in time, or whether this interface could be grown. Other faces, endings or oxygen contents can give very different values."], "substrate": {"formula": "Ge2As2Te5", "space_group": "P-3m1", "lattice_lengths_A": [4.111, 4.111, 16.885], "face": "(0001)", "cells_in_the_ending": 1, "outer_planes_before_relaxing": "Te, As at 1.5 Å", "on_the_relaxed_bare_face": "each element's outermost atom lies at a depth of 0.0 Å for Te, 1.5 Å for As and 5.1 Å for Ge", "hse06_gap_eV": 0.45, "r2scan_rvv10_gap_without_spin_orbit_coupling_eV": 0.33, "spin_orbit_coupling_included": true, "bare_ionisation_energy_eV": 4.77, "bare_electron_affinity_eV": 4.32}, "film": {"formula": "LaOCl", "space_group": "P4/nmm", "lattice_lengths_A": [4.099, 4.099, 6.889], "face": "(001)", "cells_in_the_ending": 1, "outer_planes_before_relaxing": "Cl, La at 1.3 Å, O₂ at 2.5 Å", "on_the_relaxed_bare_face": "each element's outermost atom lies at a depth of 0.0 Å for Cl, 1.4 Å for La and 2.5 Å for O", "note": "The lattice lengths are the unstrained crystal's, and the bare levels the strained film's.", "hse06_gap_eV": 5.6, "r2scan_rvv10_gap_without_spin_orbit_coupling_eV": 4.47, "spin_orbit_coupling_included": true, "bare_ionisation_energy_eV": 8.02, "bare_electron_affinity_eV": 2.42}, "fit": "5 cells of LaOCl(001) on 6 of Ge₂As₂Te₅(0001), with [100] along [11-20], in 87.8 Å² and 198 atoms; the film is strained by +4.2% and +0.3% in the plane and −2.3% along its normal", "values": {"valence_offset_eV": -3.21, "conduction_offset_eV": 1.94, "work_of_separation_J_per_m2": 0.22, "shortest_distance_across_A": 3.47, "interface_dipole_eV": 0.04, "alignment": "straddling (type I), with the lower conduction edge in Ge₂As₂Te₅ and the higher valence edge in Ge₂As₂Te₅"}, "standard_errors": {}, "definitions": {"valence_offset_eV": "The film's valence edge less the substrate's.", "conduction_offset_eV": "The film's conduction edge less the substrate's.", "work_of_separation_J_per_m2": "The energy to part the interface into two relaxed slabs, with the film still strained.", "shortest_distance_across_A": "The shortest distance between an atom of the substrate and one of the film.", "interface_dipole_eV": "How far joining raises the film's levels against the substrate's, from where a common vacuum level puts them."}, "search": ["the learned potential PET-MAD, with D3's dispersion, relaxed 32 placings, and has a work of separation of 0.22 J/m² for this one", "Ge₂As₂Te₅ ends, before relaxing and in one cell of its face, in Te, As at 1.5 Å", "LaOCl ends, before relaxing and in one cell of its face, in Cl, La at 1.3 Å, O₂ at 2.5 Å"], "other_endings": [], "bonding": "shortest distance across 3.47 Å (Cl–Te, the film's atom first); contacts within 1.17 times their covalent radii and 0.7 Å of both atoms' shortest: none", "structure": {"cell_A": [[4.111, 0.0, 0.0], [0.0, 21.361, 0.0], [0.0, 0.0, 67.2]], "symbols": "Te As Te Ge Te Ge Te As Te Te As Te Ge Te Ge Te As Te Te As Te Ge Te Ge Te As Te Te As Te Ge Te Ge Te As Te Te As Te Ge Te Ge Te As Te Te As Te Ge Te Ge Te As Te Te As Te Ge Te Ge Te As Te Te As Te Ge Te Ge Te As Te Te As Te Ge Te Ge Te As Te Te As Te Ge Te Ge Te As Te Te As Te Ge Te Ge Te As Te Te As Te Ge Te Ge Te As Te Cl La O O La Cl Cl La O O La Cl Cl La O O La Cl Cl La O O La Cl Cl La O O La Cl Cl La O O La Cl Cl La O O La Cl Cl La O O La Cl Cl La O O La Cl Cl La O O La Cl Cl La O O La Cl Cl La O O La Cl Cl La O O La Cl Cl La O O La Cl Cl La O O La Cl", "substrate_atoms": 108, "positions_from_the_learned_potential_A": [[2.06, 1.19, 7.45], [0.0, 0.0, 9.02], [0.0, 2.37, 10.85], [2.06, 1.19, 12.54], [0.0, 0.0, 14.32], [-0.0, 2.37, 16.09], [2.06, 1.19, 17.79], [0.0, 0.0, 19.66], [-0.0, 2.37, 21.19], [2.06, 1.19, 24.33], [0.0, 0.0, 25.86], [-0.0, 2.37, 27.73], [2.06, 1.19, 29.43], [0.0, 0.0, 31.2], [-0.0, 2.37, 32.98], [2.03, 1.18, 34.62], [0.04, 0.05, 36.48], [0.07, 2.43, 38.0], [0.0, 4.75, 7.45], [2.06, 3.56, 9.02], [2.06, 5.94, 10.85], [-0.0, 4.75, 12.54], [2.06, 3.56, 14.32], [2.06, 5.93, 16.09], [-0.0, 4.75, 17.79], [2.06, 3.56, 19.66], [2.06, 5.93, 21.19], [-0.0, 4.75, 24.33], [2.06, 3.56, 25.86], [2.06, 5.93, 27.73], [-0.0, 4.75, 29.43], [2.06, 3.56, 31.2], [2.06, 5.93, 32.98], [0.02, 4.75, 34.61], [2.01, 3.58, 36.44], [1.98, 5.87, 38.03], [2.06, 8.31, 7.45], [0.0, 7.12, 9.02], [0.0, 9.5, 10.85], [2.06, 8.31, 12.54], [-0.0, 7.12, 14.32], [-0.0, 9.49, 16.09], [2.06, 8.31, 17.79], [-0.0, 7.12, 19.66], [-0.0, 9.49, 21.19], [2.06, 8.31, 24.33], [-0.0, 7.12, 25.86], [-0.0, 9.49, 27.73], [2.06, 8.31, 29.43], [-0.0, 7.12, 31.2], [-0.0, 9.49, 32.98], [2.03, 8.31, 34.67], [0.04, 7.12, 36.49], [0.07, 9.39, 38.1], [0.0, 11.87, 7.45], [2.06, 10.68, 9.02], [2.06, 13.06, 10.85], [-0.0, 11.87, 12.54], [2.06, 10.68, 14.32], [2.06, 13.05, 16.09], [-0.0, 11.87, 17.79], [2.06, 10.68, 19.66], [2.06, 13.05, 21.19], [-0.0, 11.87, 24.33], [2.06, 10.68, 25.86], [2.06, 13.05, 27.73], [-0.0, 11.87, 29.43], [2.06, 10.68, 31.2], [2.06, 13.05, 32.98], [0.03, 11.87, 34.74], [1.99, 10.68, 36.56], [1.97, 13.01, 38.15], [2.06, 15.43, 7.45], [0.0, 14.24, 9.02], [0.0, 16.62, 10.85], [2.06, 15.43, 12.54], [-0.0, 14.24, 14.32], [-0.0, 16.61, 16.09], [2.06, 15.43, 17.79], [-0.0, 14.24, 19.66], [-0.0, 16.61, 21.19], [2.06, 15.43, 24.33], [-0.0, 14.24, 25.86], [-0.0, 16.61, 27.73], [2.06, 15.43, 29.43], [-0.0, 14.24, 31.2], [-0.0, 16.61, 32.98], [2.02, 15.44, 34.74], [0.06, 14.26, 36.58], [0.08, 16.67, 38.13], [0.0, 18.99, 7.45], [2.06, 17.8, 9.02], [2.06, 20.18, 10.85], [-0.0, 18.99, 12.54], [2.06, 17.8, 14.32], [2.06, 20.17, 16.09], [-0.0, 18.99, 17.79], [2.06, 17.8, 19.66], [2.06, 20.17, 21.19], [-0.0, 18.99, 24.33], [2.06, 17.8, 25.86], [2.06, 20.17, 27.73], [-0.0, 18.99, 29.43], [2.06, 17.8, 31.2], [2.06, 20.17, 32.98], [0.03, 18.99, 34.69], [1.99, 17.85, 36.55], [1.97, 20.28, 38.07], [1.04, 17.11, 59.75], [3.11, 14.97, 58.36], [3.11, 17.11, 57.2], [1.05, 14.97, 57.19], [1.05, 17.11, 56.03], [3.1, 14.97, 54.7], [1.05, 17.11, 52.93], [3.1, 14.98, 51.62], [3.1, 17.11, 50.45], [1.05, 14.97, 50.44], [1.05, 17.11, 49.28], [3.1, 14.97, 47.97], [1.05, 17.11, 46.2], [3.11, 14.97, 44.87], [3.11, 17.1, 43.71], [1.05, 14.97, 43.7], [1.04, 17.09, 42.53], [3.09, 14.96, 41.19], [1.04, 12.84, 59.75], [3.11, 10.7, 58.36], [3.11, 12.84, 57.2], [1.05, 10.7, 57.19], [1.05, 12.84, 56.03], [3.1, 10.7, 54.7], [1.05, 12.84, 52.93], [3.1, 10.7, 51.62], [3.1, 12.84, 50.45], [1.05, 10.7, 50.44], [1.05, 12.84, 49.28], [3.1, 10.7, 47.97], [1.05, 12.84, 46.2], [3.1, 10.72, 44.87], [3.1, 12.84, 43.7], [1.05, 10.71, 43.7], [1.05, 12.84, 42.52], [3.05, 10.75, 41.2], [1.04, 8.57, 59.75], [3.11, 6.43, 58.36], [3.11, 8.57, 57.2], [1.05, 6.43, 57.19], [1.05, 8.57, 56.03], [3.1, 6.43, 54.7], [1.05, 8.57, 52.93], [3.1, 6.43, 51.62], [3.1, 8.57, 50.45], [1.05, 6.43, 50.44], [1.05, 8.57, 49.28], [3.1, 6.43, 47.97], [1.05, 8.57, 46.2], [3.11, 6.44, 44.87], [3.11, 8.58, 43.71], [1.07, 6.43, 43.71], [1.05, 8.58, 42.55], [3.2, 6.48, 41.22], [1.04, 4.3, 59.75], [3.11, 2.16, 58.36], [3.11, 4.29, 57.2], [1.05, 2.16, 57.19], [1.05, 4.29, 56.03], [3.1, 2.16, 54.7], [1.05, 4.29, 52.93], [3.1, 2.16, 51.62], [3.1, 4.29, 50.45], [1.05, 2.16, 50.44], [1.05, 4.29, 49.28], [3.1, 2.16, 47.97], [1.05, 4.29, 46.2], [3.1, 2.15, 44.87], [3.11, 4.3, 43.71], [1.03, 2.15, 43.72], [1.05, 4.3, 42.55], [3.0, 2.13, 41.23], [1.04, 0.02, 59.75], [3.11, 19.24, 58.36], [3.11, 0.02, 57.2], [1.05, 19.25, 57.19], [1.05, 0.02, 56.03], [3.1, 19.25, 54.7], [1.05, 0.02, 52.93], [3.1, 19.25, 51.62], [3.1, 0.02, 50.45], [1.05, 19.25, 50.44], [1.05, 0.02, 49.28], [3.1, 19.25, 47.97], [1.05, 0.02, 46.2], [3.11, 19.22, 44.87], [3.11, 0.0, 43.72], [1.06, 19.23, 43.71], [1.05, 21.36, 42.56], [3.17, 19.19, 41.21]], "relaxed_positions_A": [[2.06, 1.19, 7.45], [0.0, 0.0, 9.02], [0.0, 2.37, 10.85], [2.06, 1.19, 12.54], [0.0, 0.0, 14.32], [0.0, 2.37, 16.09], [2.06, 1.19, 17.79], [0.0, 0.0, 19.66], [0.0, 2.37, 21.19], [2.06, 1.19, 24.33], [0.0, 0.0, 25.86], [0.0, 2.37, 27.73], [2.06, 1.19, 29.43], [0.0, 0.0, 31.2], [0.0, 2.37, 32.98], [2.02, 1.16, 34.64], [0.07, 0.08, 36.5], [0.08, 2.4, 38.0], [0.0, 4.75, 7.45], [2.06, 3.56, 9.02], [2.06, 5.94, 10.85], [0.0, 4.75, 12.54], [2.06, 3.56, 14.32], [2.06, 5.93, 16.09], [0.0, 4.75, 17.79], [2.06, 3.56, 19.66], [2.06, 5.93, 21.19], [0.0, 4.75, 24.33], [2.06, 3.56, 25.86], [2.06, 5.93, 27.73], [0.0, 4.75, 29.43], [2.06, 3.56, 31.2], [2.06, 5.93, 32.98], [0.03, 4.72, 34.63], [1.98, 3.62, 36.46], [1.98, 5.86, 38.03], [2.06, 8.31, 7.45], [0.0, 7.12, 9.02], [0.0, 9.5, 10.85], [2.06, 8.31, 12.54], [0.0, 7.12, 14.32], [0.0, 9.49, 16.09], [2.06, 8.31, 17.79], [0.0, 7.12, 19.66], [0.0, 9.49, 21.19], [2.06, 8.31, 24.33], [0.0, 7.12, 25.86], [0.0, 9.49, 27.73], [2.06, 8.31, 29.43], [0.0, 7.12, 31.2], [0.0, 9.49, 32.98], [2.03, 8.29, 34.68], [0.07, 7.16, 36.52], [0.07, 9.38, 38.11], [0.0, 11.87, 7.45], [2.06, 10.68, 9.02], [2.06, 13.06, 10.85], [0.0, 11.87, 12.54], [2.06, 10.68, 14.32], [2.06, 13.05, 16.09], [0.0, 11.87, 17.79], [2.06, 10.68, 19.66], [2.06, 13.05, 21.19], [0.0, 11.87, 24.33], [2.06, 10.68, 25.86], [2.06, 13.05, 27.73], [0.0, 11.87, 29.43], [2.06, 10.68, 31.2], [2.06, 13.05, 32.98], [0.03, 11.85, 34.74], [1.96, 10.72, 36.59], [1.98, 13.0, 38.15], [2.06, 15.43, 7.45], [0.0, 14.24, 9.02], [0.0, 16.62, 10.85], [2.06, 15.43, 12.54], [0.0, 14.24, 14.32], [0.0, 16.61, 16.09], [2.06, 15.43, 17.79], [0.0, 14.24, 19.66], [0.0, 16.61, 21.19], [2.06, 15.43, 24.33], [0.0, 14.24, 25.86], [0.0, 16.61, 27.73], [2.06, 15.43, 29.43], [0.0, 14.24, 31.2], [0.0, 16.61, 32.98], [2.02, 15.4, 34.74], [0.09, 14.3, 36.61], [0.08, 16.64, 38.13], [0.0, 18.99, 7.45], [2.06, 17.8, 9.02], [2.06, 20.18, 10.85], [0.0, 18.99, 12.54], [2.06, 17.8, 14.32], [2.06, 20.17, 16.09], [0.0, 18.99, 17.79], [2.06, 17.8, 19.66], [2.06, 20.17, 21.19], [0.0, 18.99, 24.33], [2.06, 17.8, 25.86], [2.06, 20.17, 27.73], [0.0, 18.99, 29.43], [2.06, 17.8, 31.2], [2.06, 20.17, 32.98], [0.04, 18.96, 34.69], [1.96, 17.88, 36.56], [1.97, 20.24, 38.06], [1.05, 17.11, 59.75], [3.11, 14.97, 58.37], [3.11, 17.11, 57.2], [1.05, 14.97, 57.2], [1.05, 17.11, 56.04], [3.1, 14.97, 54.7], [1.05, 17.11, 52.93], [3.1, 14.97, 51.62], [3.1, 17.11, 50.46], [1.05, 14.97, 50.45], [1.05, 17.11, 49.28], [3.1, 14.97, 47.98], [1.05, 17.11, 46.2], [3.1, 14.97, 44.89], [3.11, 17.1, 43.72], [1.05, 14.97, 43.72], [1.05, 17.1, 42.55], [3.08, 14.96, 41.2], [1.05, 12.84, 59.75], [3.11, 10.7, 58.37], [3.11, 12.84, 57.2], [1.05, 10.7, 57.2], [1.05, 12.84, 56.04], [3.1, 10.7, 54.7], [1.05, 12.84, 52.93], [3.1, 10.7, 51.62], [3.1, 12.84, 50.46], [1.05, 10.7, 50.45], [1.05, 12.84, 49.28], [3.1, 10.7, 47.98], [1.05, 12.84, 46.2], [3.1, 10.72, 44.89], [3.1, 12.84, 43.72], [1.04, 10.71, 43.72], [1.05, 12.84, 42.54], [3.06, 10.75, 41.22], [1.05, 8.57, 59.75], [3.11, 6.43, 58.37], [3.11, 8.56, 57.2], [1.05, 6.43, 57.2], [1.05, 8.57, 56.04], [3.1, 6.43, 54.7], [1.05, 8.56, 52.93], [3.1, 6.43, 51.62], [3.1, 8.56, 50.46], [1.05, 6.43, 50.45], [1.05, 8.56, 49.28], [3.1, 6.43, 47.98], [1.05, 8.56, 46.2], [3.11, 6.44, 44.9], [3.11, 8.58, 43.73], [1.07, 6.43, 43.73], [1.05, 8.58, 42.56], [3.21, 6.48, 41.24], [1.05, 4.29, 59.75], [3.11, 2.15, 58.37], [3.11, 4.29, 57.2], [1.05, 2.16, 57.2], [1.05, 4.29, 56.04], [3.1, 2.16, 54.7], [1.05, 4.29, 52.93], [3.1, 2.16, 51.62], [3.1, 4.29, 50.46], [1.05, 2.16, 50.45], [1.05, 4.29, 49.28], [3.1, 2.16, 47.98], [1.05, 4.29, 46.2], [3.09, 2.15, 44.9], [3.1, 4.3, 43.73], [1.03, 2.15, 43.74], [1.05, 4.3, 42.58], [2.99, 2.13, 41.25], [1.05, 0.02, 59.75], [3.11, 19.24, 58.37], [3.11, 0.02, 57.2], [1.05, 19.24, 57.2], [1.05, 0.02, 56.04], [3.1, 19.24, 54.7], [1.05, 0.02, 52.93], [3.1, 19.25, 51.62], [3.1, 0.02, 50.46], [1.05, 19.25, 50.45], [1.05, 0.02, 49.28], [3.1, 19.24, 47.98], [1.05, 0.02, 46.2], [3.11, 19.23, 44.89], [3.1, 0.01, 43.73], [1.06, 19.24, 43.73], [1.04, 21.37, 42.57], [3.18, 19.19, 41.22]], "largest_force_eV_per_A": 0.042}, "run_times": ["structure search with the learned potential PET-MAD and D3 (198 atoms): 212 s on 16 vCPUs (Intel Xeon).", "r²SCAN+rVV10 potentials and edges of a bulk crystal in our DFT code, 2 runs (6 to 9 atoms): 6 to 10 s each on 16 vCPUs (AMD EPYC, Intel Xeon).", "HSE06 band edges of a bulk crystal in our DFT code, 2 runs (6 to 9 atoms): 8 to 16 s each on 16 vCPUs (AMD EPYC, Intel Xeon).", "r²SCAN+rVV10 relaxation of a slab in our DFT code, 3 runs (90 to 198 atoms): 111 to 957 s each on 16 vCPUs (AMD EPYC).", "r²SCAN+rVV10 single point of a slab in our DFT code (198 atoms): 491 s on 60 vCPUs (Intel Xeon).", "r²SCAN+rVV10 single point of a slab in our DFT code, 2 runs (90 to 108 atoms): 89 to 227 s each on 16 vCPUs (AMD EPYC, Intel Xeon)."]}